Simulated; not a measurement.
{"title": "Ordered monolayers of R–Si(OH)₃ (R = undec-10-enyl) on α-quartz SiO₂(0001) with 9.7 geminal silanols per nm²", "method": "Plane-wave PAW DFT in VASP 6.6.1, at 0 K with no vibrations. rev-vdW-DF2 relaxed the structures, and r²SCAN+rVV10, optB88-vdW and BEEF-vdW are single points on those. The three vdW-DFs use VASP's recommended PAW datasets at 500 eV, and r²SCAN+rVV10 harder ones at 600 eV. The single points have real-space projectors, a dipole correction and on a metal a finer mesh of k-points than the relaxations. Smearing is Gaussian, of 0.15 eV on a metal and otherwise 0.03, and energies are extrapolated to none. At each density, rigid molecules with extended chains were packed from random starts, the learned potential PET-MAD-S with D3 relaxed and varied the best of those, and DFT relaxed the lowest few. The free molecule is the lowest of up to four conformers, with its chain extended.", "known_errors": "This kind of calculation missed our marks against measured monolayers, each of which was compared at its measured density, or else at the one with the lowest energy per molecule. For 33 layers the change of work function was off by 0.5 to 0.6 eV (69 to 87%, by the functional), mostly too negative, which is about as poor as guessing one value. Only 8 of those were measured from a clean face, and there rev-vdW-DF2 was off by 0.4 eV (56%). The tilts of 22 were off by 23° (109%), mostly too large. The thicknesses of 13 were off by 18%, and the densities of 18 by 19%, both mostly too small. The energies are unchecked. A second, harder search of 55 random layers found a packing over 0.1 eV lower for 3 of them, by up to 0.3 eV (16%). It moved their changes of work function, which depend strongly on the packing, by about 0.14 eV (12%) on average, and by up to 1.6 eV. Finer k-points moved 16 layers' energies by at most 0.02 eV (0.3% on average). The layer is a perfect crystal with at most three molecules in its cell, on a flat face. So small a cell can space the heads unevenly, which overstates a layer's crowding. A real layer has disordered chains, domains and pinholes, and may rebuild the face, as thiolates do on Cu, Ag and Au by binding adatoms. The search started from the stated form of the head, with acidic protons free to move, so another form may be lower. No barrier to forming the layer, or to its falling apart, was calculated. The energies leave out the entropy that a gas loses on binding, and any solvent, so they don't by themselves say which density forms. Its silanols aren't condensed with each other, as a real silane layer's partly are.", "face": {"name": "α-quartz SiO₂(0001) with 9.7 geminal silanols per nm²", "made": "The slab was cut from the bulk crystal, with five planes of Si. Its lowest layers are held at the bulk's places, and their cut bonds are capped with OH. Its top was annealed with the learned potential PET-MAD-S 1.6, and r²SCAN+rVV10 then chose among several forms. It keeps the lattice constants of r²SCAN+rVV10, and was relaxed again in each layer's own cell."}, "molecule": {"formula": "C₁₁H₂₄O₃Si", "smiles": "O[Si](O)(O)CCCCCCCCCC=C", "R": "undec-10-enyl"}, "equation": "O–H* + R–Si(OH)₃ → O–Si(OH)₂R* + H₂O", "notation": "* marks what is on the face, and a negative energy is downhill from the clean face and the gas. A tilt is from the face's normal, and the thickness runs from the clean face's highest atom to each molecule's highest, both other than H, and is averaged over the cell's molecules. The change of work function is that of the vacuum level over the face, against that under the slab. It leaves out band bending.", "layers": [{"molecules_per_nm²": 4.87, "area_per_molecule_Å²": 20.5, "molecules_in_the_cell": 1, "k_points": "4×4", "energy_of_the_equation_per_molecule_eV": {"rev-vdW-DF2": -1.21, "r²SCAN+rVV10": -1.33, "optB88-vdW": -1.71, "BEEF-vdW": -0.66}, "energy_per_area_in_rev-vdW-DF2_eV_per_nm²": -5.9, "change_of_work_function_eV": {"rev-vdW-DF2": -1.02, "r²SCAN+rVV10": -1.0, "optB88-vdW": -1.02, "BEEF-vdW": -1.02}, "tilt_of_each_tail_degrees": [35], "thickness_Å": 13.4, "gauche_bonds_within_the_cell's_tails": 0, "each_molecule's_bonds_to_the_face_Å": ["Si–O 1.64"], "packings_relaxed_with_the_potential": 80, "DFT's_other_packings_above_it_eV_per_molecule": [0.0, 0.07], "notes_on_the_results": {"doubts": ["One of the face's O has moved by 0.9 Å under the layer, and the values include that change of the face."]}}, {"molecules_per_nm²": 3.25, "area_per_molecule_Å²": 30.8, "molecules_in_the_cell": 2, "k_points": "2×2", "energy_of_the_equation_per_molecule_eV": {"rev-vdW-DF2": -1.11, "r²SCAN+rVV10": -1.16, "optB88-vdW": -1.56, "BEEF-vdW": -0.84}, "energy_per_area_in_rev-vdW-DF2_eV_per_nm²": -3.6, "change_of_work_function_eV": {"rev-vdW-DF2": -0.56, "r²SCAN+rVV10": -0.54, "optB88-vdW": -0.56, "BEEF-vdW": -0.55}, "tilt_of_each_tail_degrees": [54, 54], "thickness_Å": 10.3, "gauche_bonds_within_the_cell's_tails": 0, "each_molecule's_bonds_to_the_face_Å": ["Si–O 1.67", "Si–O 1.65"], "packings_relaxed_with_the_potential": 80, "DFT's_other_packings_above_it_eV_per_molecule": [0.02, 0.1], "notes_on_the_results": {"doubts": ["One of the face's O has moved by 0.8 Å under the layer, and the values include that change of the face."]}}], "between_the_densities": {"molecules_per_nm²_with_the_lowest_energy_per_molecule": {"rev-vdW-DF2": 4.87, "r²SCAN+rVV10": 4.87, "optB88-vdW": 4.87, "BEEF-vdW": 3.25}, "one_density_is_within_0.05_eV_of_the_lowest_in_every_method": false, "energy_of_each_added_molecule_eV": {"from 3.25 to 4.87 per nm²": {"rev-vdW-DF2": -1.4, "r²SCAN+rVV10": -1.7, "optB88-vdW": -2.0, "BEEF-vdW": -0.3}}, "note": "An added molecule's energy is a small difference between two layers, which magnifies their errors several times."}, "structure_of_one_layer": {"molecules_per_nm²": 4.87, "cell_Å": [[-0.92, 4.78, 0.0], [-4.599, 1.593, 0.0], [0.0, 0.0, 48.0]], "atoms_Å": ["Si -0.49 2.56 2.10 held", "O -4.12 5.29 2.70 held", "O -0.87 1.54 3.29 held", "Si -2.13 0.74 3.89 held", "O -2.54 4.10 4.49", "O -2.85 1.56 5.11", "Si -2.89 3.07 5.71", "O -4.35 3.38 6.33", "O -1.82 3.25 6.92", "Si -5.10 4.14 7.56", "O -4.19 5.31 8.24", "O -0.84 1.44 8.72", "Si -2.06 0.59 9.34", "O -4.30 3.22 1.00 held", "H -4.60 2.30 1.01 held", "O -1.66 3.46 1.44 held", "H -2.56 3.19 1.19 held", "O -2.53 1.25 10.75", "O -2.47 3.84 9.70", "H -3.19 3.37 10.22", "Si -3.52 1.44 12.05", "O -4.05 2.97 11.75", "O -4.75 0.34 12.00", "C -2.57 1.12 13.61", "C -3.37 0.89 14.90", "C -3.95 2.16 15.53", "C -4.59 1.89 16.89", "C -5.17 3.12 17.58", "C -5.77 2.80 18.95", "C -6.30 4.03 19.69", "C -6.89 3.69 21.06", "C -7.30 4.93 21.87", "C -7.83 4.59 23.23", "C -8.87 5.19 23.82", "H -4.85 3.49 12.00", "H -5.27 0.40 11.15", "H -1.97 0.22 13.38", "H -1.86 1.95 13.76", "H -4.19 0.17 14.72", "H -2.72 0.41 15.65", "H -4.69 2.62 14.84", "H -3.14 2.91 15.64", "H -3.84 1.42 17.55", "H -5.40 1.13 16.76", "H -5.93 3.59 16.94", "H -4.37 3.88 17.70", "H -6.58 2.06 18.83", "H -5.00 2.31 19.58", "H -5.48 4.76 19.81", "H -7.06 4.54 19.07", "H -6.15 3.12 21.65", "H -7.77 3.03 20.93", "H -6.41 5.58 21.98", "H -8.05 5.53 21.31", "H -7.30 3.80 23.77", "H -9.20 4.91 24.82", "H -9.42 6.00 23.33"]}, "run_times": ["rev-vdW-DF2 relaxation of a molecule in VASP, with the learned potential PET-MAD-S choosing the steps, 3 runs (39 atoms): 426 to 621 s each on 32 vCPUs (AMD EPYC).", "single points of a molecule in VASP, in rev-vdW-DF2, optB88-vdW, BEEF-vdW (39 atoms): 447 s on 32 vCPUs (Intel Xeon).", "single points of a molecule in VASP, in r²SCAN+rVV10 (39 atoms): 502 s on 32 vCPUs (Intel Xeon).", "rev-vdW-DF2 relaxation of a molecule in VASP, with the learned potential PET-MAD-S choosing the steps (3 atoms): 206 s on 8 vCPUs (AMD EPYC).", "single points of a molecule in VASP, in rev-vdW-DF2, optB88-vdW, BEEF-vdW (3 atoms): 410 s on 8 vCPUs (AMD EPYC).", "single points of a molecule in VASP, in r²SCAN+rVV10 (3 atoms): 295 s on 8 vCPUs (AMD EPYC).", "search over packings with the learned potential PET-MAD-S and D3 (57 atoms): 467 s on 16 vCPUs (AMD EPYC).", "rev-vdW-DF2 relaxation in VASP, with the learned potential PET-MAD-S choosing the steps, 9 runs (57 to 135 atoms): 506 to 2,384 s each on 32 vCPUs (AMD EPYC, Intel Xeon).", "rev-vdW-DF2 relaxation in VASP, with the learned potential PET-MAD-S choosing the steps, 2 runs (21 atoms): 463 to 692 s each on 16 vCPUs (AMD EPYC).", "single points in VASP, in rev-vdW-DF2, optB88-vdW, BEEF-vdW, 3 runs (57 to 135 atoms): 477 to 904 s each on 32 vCPUs (AMD EPYC).", "single points in VASP, in r²SCAN+rVV10, 4 runs (21 to 135 atoms): 374 to 937 s each on 32 vCPUs (AMD EPYC).", "single points in VASP, in rev-vdW-DF2, with spin, 2 runs (57 to 135 atoms): 447 to 629 s each on 32 vCPUs (AMD EPYC).", "single points in VASP, in rev-vdW-DF2, optB88-vdW, BEEF-vdW (21 atoms): 429 s on 16 vCPUs (AMD EPYC).", "search over packings with the learned potential PET-MAD-S and D3 (135 atoms): 1,189 s on 32 vCPUs (AMD EPYC)."]}